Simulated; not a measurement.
{"material": "Fm-3m Co₂MnSi(110) on Pnma Sr₃SiO(100)", "family": "metals on semiconductors and insulators", "design": {"substrate": "Sr3SiO", "film": "Co2MnSi", "fit": 1}, "method": "One abrupt interface between two stoichiometric slabs in vacuum, at 0 K, with the film strained to the substrate. Indices are on the axes of each space group's standard setting. Each crystal was relaxed beforehand in r²SCAN+rVV10 in VASP. The learned potential PET-MAD ranked its faces and endings, and with D3 chose the arrangement, and but for magnetic metals and some other magnets set the film's thinning and inner displacements and each slab's far face, which DFT holds as they are. r²SCAN+rVV10 in our DFT code (PAW, 480 eV, dipole correction) relaxed up to 6 Å on each side of the interface, and the same atoms of each slab alone, for up to three pairs of endings. The values are those of the pair with the highest work of separation less the cost of its two cuts, which is the potential's less what the bare slabs gain in DFT. Band edges are those of the unstrained bulk crystals in HSE06, plus any spin–orbit shift from r²SCAN in VASP, lined up by the atoms' potentials in each slab's middle, and followed to the interface along any field there.", "check_against_measurements": {"summary": "The barriers were compared with published measurements on 249 pairs, whatever face was measured and with a pair's two barriers related by its measured gap, and were 0.45 eV off for electrons and 0.53 for holes (root mean square), with the largest misses on wide gaps. Their differences between two substrates under one metal beat predicting none, though for electrons only narrowly without the gaps of over 5 eV, but those between two metals on one substrate didn't: they were 0.44 eV off against 0.38, though 70% of those measured at 0.2 eV or more had the right sign. The works were compared with those of 62 pairs, mostly from liquid drops on ceramics or glass and then raised by 28% (the median by which the solid metals' calculated surface energies exceed their liquids' measured surface tensions), and were 0.76 J/m² too high on average, most of all on nitrides, SiC and diamond, and their differences were worse than predicting none (1.04 against 0.54 J/m²). The dipole is unchecked. Where two metals' barriers were calculated to differ by 0.65 eV or more, the measured difference was typically a third of that, so a ranking of metals is the calculation's, and may not hold in real contacts. The 25 electron barriers that were calculated at 0.6 eV or less, with 1.5 eV or more for holes, were 0.5 eV too low on average. About a fifth of the library was added after this comparison: most of its magnets, ordered alloys and semimetals, every crystal of over 24 atoms, and those with Pr, Nd or a noble gas. Eleven electron barriers with those metals, seven of them Cr's, were then 0.77 eV off, or 0.43 without Cr on BN, which was 2.2 eV too low. Three more were stopped unfinished.", "properties": {"electron barrier": {"bar": "missed, with an error in a change of substrate of 0.63 eV, against a bar of 0.40 and 1.31 for predicting no change", "least_change_taken_as_resolved": "0.65 eV"}, "hole barrier": {"bar": "missed, with an error in a change of substrate of 0.80 eV, against a bar of 0.40 and 1.71 for predicting no change", "least_change_taken_as_resolved": "0.8 eV"}}, "failed": {"a barrier's change between two metals on one substrate": "an error of 0.44 eV, against a bar of 0.40 and 0.38 for predicting no change", "work of separation": "an error in a change of 1.04 J/m², against a bar of 0.45 and 0.54 for predicting no change"}}, "known_limit": "Against measurements of liquid metals on crystals with a gap, this method's works of separation did worse than predicting no change. They are those of ideal, clean faces, and can be many times the measured ones, above all on diamond, SiC and nitrides.", "warnings": ["Nothing tests how far the two crystals would react in time, or whether this interface could be grown. Other faces, endings or oxygen contents can give very different values."], "caution": "Some of these results are doubtful; see the notes after them.", "substrate": {"formula": "Sr3SiO", "space_group": "Pnma", "lattice_lengths_A": [7.107, 10.057, 7.12], "face": "(100)", "cells_in_the_ending": 1, "outer_planes_before_relaxing": "Sr₂, Sr₂Si₂O₂ at 1.6 Å", "on_the_relaxed_bare_face": "each element's outermost atom lies at a depth of 0.0 Å for Sr, 1.3 Å for O and 1.5 Å for Si", "hse06_gap_eV": 0.68, "r2scan_rvv10_gap_without_spin_orbit_coupling_eV": 0.47, "spin_orbit_coupling_included": true, "bare_ionisation_energy_eV": 2.05, "bare_electron_affinity_eV": 1.37}, "film": {"formula": "Co2MnSi", "space_group": "Fm-3m", "lattice_lengths_A": [5.573, 5.573, 5.573], "face": "(110)", "cells_in_the_ending": 1, "outer_planes_before_relaxing": "Co₂MnSi, Co₂MnSi at 2.0 Å", "on_the_relaxed_bare_face": "each element's outermost atom lies at a depth of 0.0 Å for Mn, 0.0 Å for Co and 0.2 Å for Si", "note": "The lattice lengths are the unstrained crystal's, and the bare levels the strained film's.", "bare_work_function_eV": 4.71}, "fit": "3 cells of Co₂MnSi(110) on 1 of Sr₃SiO(100), with [1-1-2] along [001], in 71.6 Å² and 142 atoms; the film is strained by +4.3% and +4.2% in the plane and −4.7% along its normal", "values": {"electron_barrier_eV": 0.82, "hole_barrier_eV": -0.14, "work_of_separation_J_per_m2": 1.13, "shortest_distance_across_A": 2.88, "interface_dipole_eV": 2.52}, "standard_errors": {"electron_barrier_eV": 0.2, "hole_barrier_eV": 0.2, "interface_dipole_eV": 0.2}, "definitions": {"electron_barrier_eV": "The substrate's conduction edge less the Fermi level.", "hole_barrier_eV": "The Fermi level less the substrate's valence edge.", "work_of_separation_J_per_m2": "The energy to part the interface into two relaxed slabs, with the film still strained.", "shortest_distance_across_A": "The shortest distance between an atom of the substrate and one of the film.", "interface_dipole_eV": "How far joining raises the film's levels against the substrate's, from where a common vacuum level puts them.", "standard_errors": "Rough allowances for tied endings, a field in a slab, charge in r²SCAN's bands or a semimetal's gap on the k-mesh. They aren't statistical, and leave out the method's own error."}, "search": ["the learned potential PET-MAD, with D3's dispersion, relaxed 32 placings, and has a work of separation of 1.29 J/m² for this one", "Sr₃SiO ends, before relaxing and in one cell of its face, in Sr₂, Sr₂Si₂O₂ at 1.6 Å", "Co₂MnSi ends, before relaxing and in one cell of its face, in Co₂MnSi, Co₂MnSi at 2.0 Å", "the potential has no spin, and was given Ni in place of Co", "in the search, ferromagnetic Co₂MnSi kept its bulk's structure throughout"], "other_endings": [], "bonding": "shortest distance across 2.88 Å (Co–Sr, the film's atom first); contacts within 1.17 times their covalent radii and 0.7 Å of both atoms' shortest: Co–Sr 8.4 per nm² at 2.88–3.27 Å, Mn–Sr 4.2 per nm² at 3.23–3.85 Å, Si–Sr 2.8 per nm² at 3.38–3.51 Å", "structure": {"cell_A": [[7.12, 0.0, 0.0], [0.0, 10.057, 0.0], [0.0, 0.0, 50.4]], "symbols": "Sr Sr Si Sr O O Sr Si Sr Sr Sr Sr Si Sr O O Sr Si Sr Sr Sr Sr Si Sr O O Sr Si Sr Sr Sr Sr Si Sr O O Sr Si Sr Sr Sr Sr Si Sr O O Sr Si Sr Sr Sr Sr Si Sr O O Sr Si Sr Sr Sr Sr Si Sr O O Sr Si Sr Sr Co Co Mn Si Co Co Mn Si Co Co Mn Si Co Co Mn Si Co Co Mn Si Co Co Mn Si Co Co Mn Si Co Co Mn Si Co Co Mn Si Co Co Mn Si Co Co Mn Si Co Co Mn Si Co Co Mn Si Co Co Mn Si Co Co Mn Si Co Co Mn Si Co Co Mn Si Co Co Mn Si", "substrate_atoms": 70, "positions_from_the_learned_potential_A": [[1.29, 0.06, 7.27], [1.29, 4.97, 7.27], [0.22, 7.54, 8.7], [3.93, 2.52, 8.34], [3.38, 0.05, 8.56], [3.38, 4.97, 8.56], [3.5, 7.54, 8.58], [0.12, 2.51, 8.81], [5.57, 9.89, 10.01], [5.58, 5.19, 10.01], [2.04, 0.25, 10.62], [2.04, 4.78, 10.62], [3.63, 7.54, 11.97], [6.74, 2.51, 12.1], [7.11, 0.01, 12.12], [7.11, 5.01, 12.12], [0.33, 7.54, 12.09], [3.57, 2.52, 12.28], [5.16, 9.77, 13.69], [5.16, 5.32, 13.69], [1.6, 0.29, 14.05], [1.6, 4.74, 14.05], [7.1, 7.54, 15.53], [3.96, 2.51, 15.6], [3.56, 0.0, 15.65], [3.56, 5.03, 15.65], [3.16, 7.54, 15.69], [0.02, 2.51, 15.76], [5.52, 9.77, 17.25], [5.52, 5.32, 17.25], [1.96, 0.29, 17.6], [1.96, 4.74, 17.6], [3.58, 7.54, 19.08], [6.72, 2.51, 19.15], [0.0, 0.0, 19.2], [0.0, 5.03, 19.2], [0.4, 7.54, 19.24], [3.54, 2.51, 19.32], [5.16, 9.77, 20.8], [5.16, 5.32, 20.8], [1.6, 0.29, 21.15], [1.6, 4.74, 21.15], [7.1, 7.54, 22.64], [3.96, 2.51, 22.71], [3.56, 0.0, 22.75], [3.56, 5.03, 22.75], [3.16, 7.54, 22.8], [0.02, 2.51, 22.87], [5.52, 9.77, 24.35], [5.52, 5.32, 24.35], [1.96, 0.29, 24.71], [1.96, 4.74, 24.71], [3.58, 7.54, 26.01], [6.82, 2.51, 26.39], [0.02, 10.05, 26.26], [0.01, 5.03, 26.26], [0.38, 7.54, 26.33], [3.56, 2.51, 26.28], [5.05, 9.79, 27.88], [5.04, 5.29, 27.88], [1.66, 0.12, 28.42], [1.65, 4.89, 28.44], [7.07, 7.53, 29.44], [3.32, 2.51, 30.61], [3.66, 9.99, 29.87], [3.66, 5.07, 29.88], [3.0, 7.55, 30.68], [7.05, 2.5, 29.74], [5.87, 9.92, 31.09], [5.87, 5.17, 31.11], [3.86, 9.28, 43.13], [1.48, 0.9, 43.13], [3.86, 1.74, 43.13], [1.48, 3.42, 43.13], [2.67, 2.58, 41.25], [5.04, 0.9, 41.25], [0.3, 1.74, 41.25], [2.67, 0.06, 41.25], [3.86, 9.28, 39.38], [1.48, 0.9, 39.38], [3.86, 1.74, 39.38], [1.48, 3.42, 39.38], [2.67, 2.58, 37.5], [5.04, 0.9, 37.5], [0.3, 1.74, 37.5], [2.67, 0.06, 37.5], [3.86, 9.28, 35.62], [1.48, 0.9, 35.62], [3.86, 1.74, 35.62], [1.48, 3.42, 35.62], [2.67, 2.58, 33.74], [5.04, 0.9, 33.74], [0.3, 1.74, 33.74], [2.67, 0.06, 33.74], [6.23, 2.58, 43.13], [3.86, 4.26, 43.13], [6.23, 5.09, 43.13], [3.86, 6.77, 43.13], [5.04, 5.93, 41.25], [0.3, 4.26, 41.25], [2.67, 5.09, 41.25], [5.04, 3.42, 41.25], [6.23, 2.58, 39.38], [3.86, 4.26, 39.38], [6.23, 5.09, 39.38], [3.86, 6.77, 39.38], [5.04, 5.93, 37.5], [0.3, 4.26, 37.5], [2.67, 5.09, 37.5], [5.04, 3.42, 37.5], [6.23, 2.58, 35.62], [3.86, 4.26, 35.62], [6.23, 5.09, 35.62], [3.86, 6.77, 35.62], [5.04, 5.93, 33.74], [0.3, 4.26, 33.74], [2.67, 5.09, 33.74], [5.04, 3.42, 33.74], [1.48, 5.93, 43.13], [6.23, 7.61, 43.13], [1.48, 8.45, 43.13], [6.23, 0.06, 43.13], [0.3, 9.28, 41.25], [2.67, 7.61, 41.25], [5.04, 8.45, 41.25], [0.3, 6.77, 41.25], [1.48, 5.93, 39.38], [6.23, 7.61, 39.38], [1.48, 8.45, 39.38], [6.23, 0.06, 39.38], [0.3, 9.28, 37.5], [2.67, 7.61, 37.5], [5.04, 8.45, 37.5], [0.3, 6.77, 37.5], [1.48, 5.93, 35.62], [6.23, 7.61, 35.62], [1.48, 8.45, 35.62], [6.23, 0.06, 35.62], [0.3, 9.28, 33.74], [2.67, 7.61, 33.74], [5.04, 8.45, 33.74], [0.3, 6.77, 33.74]], "relaxed_positions_A": [[1.29, 0.06, 7.27], [1.29, 4.97, 7.27], [0.22, 7.54, 8.7], [3.93, 2.52, 8.34], [3.38, 0.05, 8.56], [3.38, 4.97, 8.56], [3.5, 7.54, 8.58], [0.12, 2.51, 8.81], [5.57, 9.89, 10.01], [5.58, 5.19, 10.01], [2.04, 0.25, 10.62], [2.04, 4.78, 10.62], [3.63, 7.54, 11.97], [6.74, 2.51, 12.1], [7.11, 0.01, 12.12], [7.11, 5.01, 12.12], [0.33, 7.54, 12.09], [3.57, 2.52, 12.28], [5.16, 9.77, 13.69], [5.16, 5.32, 13.69], [1.6, 0.29, 14.05], [1.6, 4.74, 14.05], [7.1, 7.54, 15.53], [3.96, 2.51, 15.6], [3.56, 0.0, 15.65], [3.56, 5.03, 15.65], [3.16, 7.54, 15.69], [0.02, 2.51, 15.76], [5.52, 9.77, 17.25], [5.52, 5.32, 17.25], [1.96, 0.29, 17.6], [1.96, 4.74, 17.6], [3.58, 7.54, 19.08], [6.72, 2.51, 19.15], [0.0, 0.0, 19.2], [0.0, 5.03, 19.2], [0.4, 7.54, 19.24], [3.54, 2.51, 19.32], [5.16, 9.77, 20.8], [5.16, 5.32, 20.8], [1.6, 0.29, 21.15], [1.6, 4.74, 21.15], [7.1, 7.54, 22.64], [3.96, 2.51, 22.71], [3.56, 0.0, 22.75], [3.56, 5.03, 22.75], [3.16, 7.54, 22.8], [0.02, 2.51, 22.87], [5.52, 9.77, 24.35], [5.52, 5.32, 24.35], [1.96, 0.29, 24.71], [1.96, 4.74, 24.71], [3.59, 7.54, 26.08], [6.83, 2.52, 26.33], [0.02, 10.06, 26.27], [0.02, 5.04, 26.27], [0.36, 7.55, 26.26], [3.56, 2.52, 26.36], [5.04, 9.85, 27.86], [5.05, 5.24, 27.87], [1.66, 0.15, 28.37], [1.66, 4.9, 28.38], [6.97, 7.56, 29.39], [3.33, 2.52, 30.52], [3.63, 10.01, 29.84], [3.63, 5.09, 29.85], [2.99, 7.56, 30.59], [6.91, 2.54, 29.69], [5.82, 9.96, 31.09], [5.81, 5.17, 31.13], [3.82, 9.22, 43.29], [1.45, 0.84, 43.29], [3.82, 1.68, 43.29], [1.45, 3.35, 43.29], [2.64, 2.51, 41.41], [5.01, 0.84, 41.41], [0.26, 1.68, 41.41], [2.64, 0.0, 41.41], [3.82, 9.22, 39.53], [1.45, 0.84, 39.53], [3.82, 1.68, 39.53], [1.45, 3.35, 39.53], [2.6, 2.53, 37.61], [5.04, 0.82, 37.61], [0.26, 1.67, 37.6], [2.62, 0.0, 37.62], [3.8, 9.23, 35.71], [1.44, 0.83, 35.67], [3.81, 1.68, 35.72], [1.45, 3.34, 35.63], [2.71, 2.47, 33.73], [4.9, 0.88, 33.77], [0.27, 1.66, 33.64], [2.64, -0.03, 33.82], [6.2, 2.51, 43.29], [3.82, 4.19, 43.29], [6.2, 5.03, 43.29], [3.82, 6.71, 43.29], [5.01, 5.87, 41.41], [0.26, 4.19, 41.41], [2.64, 5.03, 41.41], [5.01, 3.35, 41.41], [6.2, 2.51, 39.53], [3.82, 4.19, 39.53], [6.2, 5.03, 39.53], [3.82, 6.71, 39.53], [4.98, 5.87, 37.6], [0.29, 4.17, 37.6], [2.64, 5.02, 37.62], [5.01, 3.34, 37.61], [6.2, 2.51, 35.66], [3.83, 4.18, 35.7], [6.21, 5.01, 35.7], [3.8, 6.71, 35.67], [5.04, 5.86, 33.81], [0.25, 4.22, 33.73], [2.65, 5.03, 33.69], [4.98, 3.35, 33.86], [1.45, 5.87, 43.29], [6.2, 7.54, 43.29], [1.45, 8.38, 43.29], [6.2, 0.0, 43.29], [0.26, 9.22, 41.41], [2.64, 7.54, 41.41], [5.01, 8.38, 41.41], [0.26, 6.71, 41.41], [1.45, 5.87, 39.53], [6.2, 7.54, 39.53], [1.45, 8.38, 39.53], [6.2, 0.0, 39.53], [0.23, 9.23, 37.61], [2.66, 7.52, 37.62], [5.01, 8.38, 37.62], [0.26, 6.69, 37.62], [1.45, 5.86, 35.7], [6.2, 7.53, 35.71], [1.44, 8.38, 35.72], [6.2, -0.0, 35.62], [0.34, 9.14, 33.74], [2.55, 7.58, 33.75], [4.98, 8.37, 33.78], [0.27, 6.7, 33.86]], "largest_force_eV_per_A": 0.071}, "notes_on_the_results": {"warnings": ["The Fermi level has reached r²SCAN's own valence band, whose carriers hold it back, so the barriers are less sure. The edges are read just behind the relaxed atoms.", "A negative barrier's size isn't reliable, since the edges were corrected after the charge had settled, and the k-mesh misses the band's extremum. It means that there is little or no barrier, and that the other is about the gap."]}, "run_times": ["structure search with the learned potential PET-MAD and D3 (142 atoms): 265 s on 16 vCPUs (AMD EPYC).", "r²SCAN+rVV10 potentials and edges of a bulk crystal in our DFT code (20 atoms): 8 s on 16 vCPUs (AMD EPYC).", "HSE06 band edges of a bulk crystal in our DFT code (20 atoms): 11 s on 60 vCPUs (AMD EPYC).", "r²SCAN+rVV10 relaxation of a slab in our DFT code, 3 runs (70 to 142 atoms): 58 to 2,166 s each on 16 vCPUs (AMD EPYC, Intel Xeon).", "r²SCAN+rVV10 single point of a slab in our DFT code (142 atoms): 4,716 s on 60 vCPUs (Intel Xeon).", "r²SCAN+rVV10 single point of a slab in our DFT code, 2 runs (70 to 72 atoms): 94 to 252 s each on 16 vCPUs (AMD EPYC)."]}